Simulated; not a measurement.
{"property": "nucleation of a metal on a surface: a small cluster, flat against heaped", "metal": "Re", "atoms": 4, "substrate": "α-cristobalite SiO₂(101) with 4.9 single silanols per nm²", "series": ["Re clusters on α-cristobalite SiO₂(101) with 4.9 single silanols per nm², by the number of atoms", "Clusters of 4 atoms on α-cristobalite SiO₂(101) with 4.9 single silanols per nm², by the metal", "Clusters of 4 Re atoms, by the substrate"], "slab": "The slab was cut from the bulk crystal, with two sheets of tetrahedra. Its lowest layers are held at the bulk's places, and their cut bonds are capped with H. Its top was annealed with the learned potential PET-MAD-S 1.6, and r²SCAN+rVV10 then chose among several forms. Its cell has 112 atoms.", "method": "Plane-wave PAW DFT, with a dipole correction, a 2×2 k-mesh and 0.03 eV of Gaussian smearing, from which the energies are extrapolated to none. r²SCAN+rVV10 (cutoff 570 eV) chose the structures. PBEsol (510 eV) and rev-vdW-DF2 (510 eV) relaxed those again wherever they give a value, with no wider search. All are on r²SCAN+rVV10's lattice. HSE06+D3(BJ) (510 eV) gives single points on r²SCAN+rVV10's structures. In the DFT code each final energy had a search for lower electronic states with collinear spins, which doesn't try every magnetic order. There is no spin–orbit, zero-point or thermal term, and no vibrations were calculated. The free atom is in each method's lowest state, which needn't be the real atom's.", "search": "The learned potentials PET-MAD-S v1.6.0 and PET-OMat-S v1.0.0 (with D3) and a third one relaxed 510 random, grown and altered starts, and any that split or came within 4.3 Å of its periodic image was dropped. r²SCAN+rVV10 at 450 eV on a 1×1 k-mesh shifted off Γ began to relax 20 of their low structures, and went on with 9, of which 5 had the full settings. A potential also chose some of the relaxations' steps, but every structure here ends on DFT's own forces (at most 0.06 eV/Å, or 0.08 in the other relaxed methods).", "definitions": "A cluster is heaped if an atom sits on top of others, or stands over 1.2 Å above one and clearly further from the slab, so an upright one counts. Any other is called flat, and can be tilted, puckered or even three-dimensional. Either may be a saddle. One under which a bond of the slab has parted counts apart, as reacted. Reactions, alloying and defects weren't searched for. But for their difference, the energies are of the lower of flat and heaped, and a positive binding is a gain.", "known_errors": "This method missed our own marks against measurements. In r²SCAN+rVV10, dimers' binding on metals had a median error of 47% (0.09 eV; always guessing the measured median gives 34%), too strong in 6 of 14, with the right sign in 10 of 11 changes over 0.1 eV. Lone atoms' binding, nearly all on metals, had a median error of 26% (0.53 eV; always guessing the measured median gives 15%), too strong in 21 of 26, with the right sign in 48 of 62 changes over 0.1 eV. Whether the flat cluster of six is the lower gave the observed wetting in 50 of 59 pairs, and wrongly said 'wets' in 9 and 'does not wet' in 0, while guessing that metals alone are wetted gets 50. No nitride, silica or passivated face was among these. A search of twice the effort from another seed, on 25 random pairs of this sort, ended over 0.1 eV lower for 8 of 129 structures and as much higher for 1 (by at most 1.2 eV, or 11% of that one's binding against free atoms). It found 6 forms that the first hadn't, and missed 3. With a denser mesh (and a metal one layer thicker) or a wider sheet, the binding per atom of 12 clusters of four against free atoms moved by at most 0.09 eV (2%). Heaped less flat moved by at most 0.11 eV (10% of its mean size), but for one case whose new search missed the lowest heap, by 2.0 eV.", "doubts": ["Some of these results are doubtful; see the notes after them."], "note": "Its flat form's atoms differ in height by 1.1 Å, so that form isn't a level layer.", "energies_eV": {"heaped less flat, for the whole cluster (positive if flat is lower)": {"r²SCAN+rVV10": -0.29, "rev-vdW-DF2": 0.02, "HSE06+D3(BJ)": -0.3}, "binding per atom, against lone adatoms": {"r²SCAN+rVV10": 3.15, "PBEsol": 4.04, "rev-vdW-DF2": 3.64, "HSE06+D3(BJ)": 2.59}, "binding of the last atom, against a lone adatom": {"r²SCAN+rVV10": 5.15, "PBEsol": 6.24, "rev-vdW-DF2": 5.61}, "energy per atom over the bulk metal": {"r²SCAN+rVV10": 4.38, "PBEsol": 4.39, "rev-vdW-DF2": 4.18}, "binding per atom, against free atoms": {"r²SCAN+rVV10": 3.58, "PBEsol": 4.4, "rev-vdW-DF2": 3.9, "HSE06+D3(BJ)": 3.03}, "binding against two clusters, of 2 and 2 atoms": {"r²SCAN+rVV10": 5.39, "PBEsol": 5.39, "rev-vdW-DF2": 5.18, "HSE06+D3(BJ)": 5.01}}, "agreement_on_the_sign": {"heaped less flat, for the whole cluster (positive if flat is lower)": "too close to tell, as a value is within 0.05 eV of zero", "binding per atom, against lone adatoms": "all 4 methods agree"}, "changes_of_form": ["In PBEsol the flat cluster reacted with the surface."], "reacted_over_the_lowest_intact_in_r²SCAN+rVV10_eV": -2.23, "structures_in_r²SCAN+rVV10": {"surface_cell_ang": [[12.86, 0.0], [-2.05, 12.69]], "flat": {"shape": "three-dimensional", "raised_atoms": 0, "distances_between_neighbours_ang": [2.24, 2.25, 2.26, 2.27, 2.68, 3.22], "each_atom's_nearest_in_the_slab_ang": ["H 2.35", "O 2.22", "O 3.95", "O 2.26, O 2.40"], "heights_over_the_clean_slab's_highest_atom_but_H_ang": [1.93, 1.35, 2.02, 0.94], "largest_move_of_a_slab_atom_but_H_ang": 0.67, "bader_charge_e": 0.19, "atoms'_Hirshfeld_moments_muB": [-0.4, -0.1, 0.5, 0.0], "moment_of_the_cell_muB": 0.0, "highest_filled_and_lowest_empty_level_on_the_mesh_from_the_vacuum_eV": [-3.72, -2.97], "binding_within_the_cluster_lifted_off_and_frozen_eV": 11.85, "binding_of_that_frozen_cluster_to_the_slab_eV": 2.16, "distance_to_its_periodic_image_ang": 9.8, "atoms_from_its_middle_ang": ["Re -0.68 1.48 0.37", "Re 1.28 0.53 -0.21", "Re 0.55 -1.49 0.46", "Re -1.15 -0.52 -0.62"], "nearest_slab_atoms_ang": ["O 2.72 0.84 -1.88", "O -2.94 -1.66 -1.39", "H -1.07 3.27 -1.12", "O -1.70 -0.31 -2.95", "H 3.67 0.99 -1.67", "H -3.43 -2.36 -0.94", "Si -3.00 -1.29 -3.00", "Si 2.39 0.17 -3.37"]}, "heaped": {"shape": "three-dimensional", "raised_atoms": 2, "distances_between_neighbours_ang": [2.26, 2.26, 2.27, 2.27, 2.76, 2.85], "each_atom's_nearest_in_the_slab_ang": ["H 2.32", "O 2.32, O 2.36", "H 2.33", "H 2.42, H 2.50, O 2.53, H 2.64"], "heights_over_the_clean_slab's_highest_atom_but_H_ang": [2.15, 0.87, 2.09, 1.2], "largest_move_of_a_slab_atom_but_H_ang": 0.97, "bader_charge_e": 0.25, "atoms'_Hirshfeld_moments_muB": [0.9, 0.1, 0.9, 0.0], "moment_of_the_cell_muB": 2.0, "highest_filled_and_lowest_empty_level_on_the_mesh_from_the_vacuum_eV": [-3.75, -2.88], "binding_within_the_cluster_lifted_off_and_frozen_eV": 11.95, "binding_of_that_frozen_cluster_to_the_slab_eV": 2.36, "distance_to_its_periodic_image_ang": 10.7, "atoms_from_its_middle_ang": ["Re 1.09 -0.91 0.57", "Re -0.79 -1.04 -0.71", "Re -1.17 0.82 0.52", "Re 0.88 1.13 -0.38"], "nearest_slab_atoms_ang": ["H 2.50 -0.57 -1.23", "O -1.14 -1.55 -2.94", "H -1.03 2.29 -1.29", "O -2.24 -2.81 -1.29", "O 2.59 2.56 -1.58", "H 3.14 1.75 -1.60", "O -0.86 2.85 -2.14", "H -2.94 -3.17 -0.73", "Si -2.39 -2.60 -2.93", "O 3.12 -0.36 -2.03", "Si -0.08 -0.82 -3.96"]}, "reacted": {"shape": "three-dimensional", "distances_between_neighbours_ang": [2.24, 2.25, 2.26, 2.27, 2.93, 2.98], "each_atom's_nearest_in_the_slab_ang": ["O 2.28", "O 1.92", "H 3.33", "H 1.69, O 2.29"], "heights_over_the_clean_slab's_highest_atom_but_H_ang": [1.49, 1.5, 3.06, 1.63], "slab_bonds_parted": {"H–O": 1}, "largest_move_of_a_slab_atom_but_H_ang": 0.69, "bader_charge_e": 0.99, "atoms'_Hirshfeld_moments_muB": [0.3, 0.2, -0.1, -0.3], "moment_of_the_cell_muB": 0.0, "highest_filled_and_lowest_empty_level_on_the_mesh_from_the_vacuum_eV": [-3.88, -2.78], "distance_to_its_periodic_image_ang": 10.6, "atoms_from_its_middle_ang": ["Re -1.32 0.69 -0.43", "Re 0.87 1.18 -0.42", "Re -0.64 -0.80 1.14", "Re 1.09 -1.06 -0.29"], "nearest_slab_atoms_ang": ["H 2.52 -1.58 0.43", "O 1.79 2.32 -1.66", "O -2.43 1.52 -2.24", "O 2.12 -2.01 -2.10", "H 3.07 -1.95 -1.90", "H -2.54 2.48 -2.15", "Si 1.87 2.78 -3.18"]}}, "states_in_HSE06+D3(BJ)": {"flat": {"moment_of_the_cell_muB": 0.0, "highest_filled_and_lowest_empty_level_on_the_mesh_from_the_vacuum_eV": [-3.85, -2.56]}, "heaped": {"moment_of_the_cell_muB": 2.0, "highest_filled_and_lowest_empty_level_on_the_mesh_from_the_vacuum_eV": [-4.01, -2.54]}, "clean slab": {"band_edges_from_the_vacuum_on_a_2x2_mesh_through_Gamma_eV": [-9.17, -1.4]}, "D3's_part_of_heaped_less_flat_which_can_jump_with_coordination_eV": -0.02}, "lone_adatom": {"binding_against_the_free_atom_eV": {"r²SCAN+rVV10": 0.43, "PBEsol": 0.35, "rev-vdW-DF2": 0.26, "HSE06+D3(BJ)": 0.44}, "in_r²SCAN+rVV10": {"each_atom's_nearest_in_the_slab_ang": ["O 2.49, H 2.60, H 2.61"], "heights_over_the_clean_slab's_highest_atom_but_H_ang": [1.24], "largest_move_of_a_slab_atom_but_H_ang": 0.41, "bader_charge_e": 0.15, "atoms'_Hirshfeld_moments_muB": [4.9], "moment_of_the_cell_muB": 5.0, "highest_filled_and_lowest_empty_level_on_the_mesh_from_the_vacuum_eV": [-4.85, -2.84]}}, "free_atom's_unpaired_electrons": {"r²SCAN+rVV10": 5.0, "PBEsol": 5.0, "rev-vdW-DF2": 5.0, "HSE06+D3(BJ)": 5.0}, "bulk_metal_cohesive_energy_eV": {"r²SCAN+rVV10": 7.96, "PBEsol": 8.79, "rev-vdW-DF2": 8.08}, "clean_slab_in_r²SCAN+rVV10": {"band_edges_from_the_vacuum_on_a_2x2_mesh_through_Gamma_eV": [-8.31, -1.59]}, "other_runs": "Those of the lone adatom, the clean slab and the other references are in this pair's record of two atoms, and each smaller cluster's in its own.", "notes_on_the_results": {"doubts": ["Under the flat cluster of 3, a slab atom over 4.5 Å away moved by 1.5 Å, so its energy may include a change of the surface itself.", "Under the heaped cluster of 3, a slab atom over 4.5 Å away moved by 1.5 Å, so its energy may include a change of the surface itself.", "Under the flat cluster, a slab atom over 4.5 Å away moved by 1.5 Å, so its energy may include a change of the surface itself.", "Under the heaped cluster, a slab atom over 4.5 Å away moved by 1.5 Å, so its energy may include a change of the surface itself.", "With 1, 2, 3 and 4 Re a reacted structure lies lower in r²SCAN+rVV10, so the intact ones that the energies use are only metastable."]}, "run_times": ["relaxations with a learned potential, and not DFT, 5 runs (116 atoms): 1 to 33 s each on one shared H100.", "search for a cluster's structures on the learned potential PET-MAD-S v1.6.0 (116 atoms): 1,776 s on 8 vCPUs (AMD EPYC).", "search for a cluster's structures on the learned potential PET-OMat-S v1.0.0 (116 atoms): 2,159 s on 8 vCPUs (AMD EPYC).", "r²SCAN+rVV10 points of a first look at a cluster, in the DFT code, 10 runs (116 atoms): 202 to 1,055 s each on 8 vCPUs (AMD EPYC, AMD EPYC 9755, Intel Xeon).", "r²SCAN+rVV10 points of a first look at a cluster (first steps chosen on PET-MAD-S v1.6.0, corrected to them), in the DFT code, 6 runs (116 atoms): 608 to 1,074 s each on 8 vCPUs (AMD EPYC, Intel Xeon).", "r²SCAN+rVV10 points of a first look at a cluster (first steps chosen on PET-OMat-S v1.0.0, corrected to them), in the DFT code, 4 runs (116 atoms): 470 to 832 s each on 8 vCPUs (AMD EPYC, AMD EPYC 9755, Intel Xeon).", "r²SCAN+rVV10 points that relax a cluster, in the DFT code, 7 runs (116 atoms): 136 to 1,994 s each on 8 vCPUs (AMD EPYC, Intel Xeon).", "r²SCAN+rVV10 points that relax a cluster (first steps chosen on PET-MAD-S v1.6.0, corrected to them), in the DFT code, 2 runs (116 atoms): 944 to 1,452 s each on 8 vCPUs (Intel Xeon).", "r²SCAN+rVV10 points that relax a cluster, with the search for lower states, in the DFT code, 5 runs (116 atoms): 601 to 1,066 s each on 16 vCPUs (AMD EPYC, Intel Xeon).", "PBEsol points that relax a cluster, with the search for lower states, in the DFT code, 4 runs (116 atoms): 355 to 1,421 s each on 16 vCPUs (AMD EPYC, Intel Xeon).", "rev-vdW-DF2 points that relax a cluster, with the search for lower states, in the DFT code, 2 runs (116 atoms): 321 to 1,303 s each on 16 vCPUs (AMD EPYC, Intel Xeon).", "HSE06+D3(BJ) single point of a cluster on its slab, with the search for lower states, in the DFT code, 2 runs (116 atoms): 2,183 to 4,020 s each on 32 vCPUs (AMD EPYC).", "r²SCAN+rVV10 single points of a cluster lifted off its slab, with the search for lower states, in the DFT code, 2 runs (4 atoms): 477 to 758 s each on 8 vCPUs (Intel Xeon)."]}